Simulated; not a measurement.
{"material": "Pm-3m ScPt₃(100) on P4₂/nmc HfO₂(001)", "family": "metals on semiconductors and insulators", "design": {"substrate": "HfO2 P4_2/nmc", "film": "ScPt3", "fit": 1}, "method": "One abrupt interface between two stoichiometric slabs in vacuum, at 0 K, with the film strained to the substrate. Indices are on the axes of each space group's standard setting. Each crystal was relaxed beforehand in r²SCAN+rVV10 in VASP. The learned potential PET-MAD ranked its faces and endings, and with D3 chose the arrangement, and but for magnetic metals and some other magnets set the film's thinning and inner displacements and each slab's far face, which DFT holds as they are. r²SCAN+rVV10 in our DFT code (PAW, 480 eV, dipole correction) relaxed up to 6 Å on each side of the interface, and the same atoms of each slab alone, for up to three pairs of endings. The values are those of the pair with the highest work of separation less the cost of its two cuts, which is the potential's less what the bare slabs gain in DFT. Band edges are those of the unstrained bulk crystals in HSE06, plus any spin–orbit shift from r²SCAN in VASP, lined up by the atoms' potentials in each slab's middle, and followed to the interface along any field there.", "check_against_measurements": {"summary": "The barriers were compared with published measurements on 249 pairs, whatever face was measured and with a pair's two barriers related by its measured gap, and were 0.45 eV off for electrons and 0.53 for holes (root mean square), with the largest misses on wide gaps. Their differences between two substrates under one metal beat predicting none, though for electrons only narrowly without the gaps of over 5 eV, but those between two metals on one substrate didn't: they were 0.44 eV off against 0.38, though 70% of those measured at 0.2 eV or more had the right sign. The works were compared with those of 62 pairs, mostly from liquid drops on ceramics or glass and then raised by 28% (the median by which the solid metals' calculated surface energies exceed their liquids' measured surface tensions), and were 0.76 J/m² too high on average, most of all on nitrides, SiC and diamond, and their differences were worse than predicting none (1.04 against 0.54 J/m²). The dipole is unchecked. Where two metals' barriers were calculated to differ by 0.65 eV or more, the measured difference was typically a third of that, so a ranking of metals is the calculation's, and may not hold in real contacts. The 25 electron barriers that were calculated at 0.6 eV or less, with 1.5 eV or more for holes, were 0.5 eV too low on average. About a fifth of the library was added after this comparison: most of its magnets, ordered alloys and semimetals, every crystal of over 24 atoms, and those with Pr, Nd or a noble gas. Eleven electron barriers with those metals, seven of them Cr's, were then 0.77 eV off, or 0.43 without Cr on BN, which was 2.2 eV too low. Three more were stopped unfinished.", "properties": {"electron barrier": {"bar": "missed, with an error in a change of substrate of 0.63 eV, against a bar of 0.40 and 1.31 for predicting no change", "least_change_taken_as_resolved": "0.65 eV"}, "hole barrier": {"bar": "missed, with an error in a change of substrate of 0.80 eV, against a bar of 0.40 and 1.71 for predicting no change", "least_change_taken_as_resolved": "0.8 eV"}}, "failed": {"a barrier's change between two metals on one substrate": "an error of 0.44 eV, against a bar of 0.40 and 0.38 for predicting no change", "work of separation": "an error in a change of 1.04 J/m², against a bar of 0.45 and 0.54 for predicting no change"}}, "known_limit": "Against measurements of liquid metals on crystals with a gap, this method's works of separation did worse than predicting no change. They are those of ideal, clean faces, and can be many times the measured ones, above all on diamond, SiC and nitrides.", "warnings": ["Nothing tests how far the two crystals would react in time, or whether this interface could be grown. Other faces, endings or oxygen contents can give very different values."], "caution": "Some of these results are doubtful; see the notes after them.", "substrate": {"formula": "HfO2", "space_group": "P4_2/nmc", "lattice_lengths_A": [3.564, 3.564, 5.152], "face": "(001)", "cells_in_the_ending": 1, "outer_planes_before_relaxing": "O, Hf at 1.0 Å, O at 2.1 Å, O at 2.6 Å", "on_the_relaxed_bare_face": "each element's outermost atom lies at a depth of 0.0 Å for O and 0.9 Å for Hf", "hse06_gap_eV": 6.3, "r2scan_rvv10_gap_without_spin_orbit_coupling_eV": 5.16, "spin_orbit_coupling_included": true, "bare_ionisation_energy_eV": 9.08, "bare_electron_affinity_eV": 2.77}, "film": {"formula": "ScPt3", "space_group": "Pm-3m", "lattice_lengths_A": [3.973, 3.973, 3.973], "face": "(100)", "cells_in_the_ending": 1, "outer_planes_before_relaxing": "ScPt, Pt₂ at 2.0 Å", "on_the_relaxed_bare_face": "each element's outermost atom lies at a depth of 0.0 Å for Sc and 0.0 Å for Pt", "note": "The lattice lengths are the unstrained crystal's, and the bare levels the strained film's.", "bare_work_function_eV": 4.64}, "fit": "4 cells of ScPt₃(100) on 5 of HfO₂(001), with [001] along [120], in 63.5 Å² and 153 atoms; the film is strained by +0.3% and +0.3% in the plane and −0.1% along its normal", "values": {"electron_barrier_eV": 1.19, "hole_barrier_eV": 5.12, "work_of_separation_J_per_m2": 1.97, "shortest_distance_across_A": 2.02, "interface_dipole_eV": 0.68}, "standard_errors": {}, "definitions": {"electron_barrier_eV": "The substrate's conduction edge less the Fermi level.", "hole_barrier_eV": "The Fermi level less the substrate's valence edge.", "work_of_separation_J_per_m2": "The energy to part the interface into two relaxed slabs, with the film still strained.", "shortest_distance_across_A": "The shortest distance between an atom of the substrate and one of the film.", "interface_dipole_eV": "How far joining raises the film's levels against the substrate's, from where a common vacuum level puts them."}, "search": ["the learned potential PET-MAD, with D3's dispersion, relaxed 32 placings of 2 pairs of endings, and has a work of separation of 2.13 J/m² for this one", "HfO₂ ends, before relaxing and in one cell of its face, in O, Hf at 1.0 Å, O at 2.1 Å, O at 2.6 Å", "ScPt₃ ends, before relaxing and in one cell of its face, in ScPt, Pt₂ at 2.0 Å"], "other_endings": ["in the same DFT with ScPt₃ ending in Pt₂, ScPt at 2.0 Å, which ranks 0.81 J/m² behind: electron barrier 2.29 eV, hole barrier 4.01 eV, dipole +0.19 eV and work of separation 1.15 J/m², with a bare work function of 5.26 eV for ScPt₃ and Pt–O nearest across (its joined cell's furthest atom, of O, moved 0.68 Å)"], "bonding": "shortest distance across 2.02 Å (Sc–O, the film's atom first); contacts within 1.17 times their covalent radii and 0.7 Å of both atoms' shortest: Sc–O 9.4 per nm² at 2.02–2.27 Å, Pt–O 4.7 per nm² at 2.26–2.31 Å, Pt–Hf 6.3 per nm² at 2.69–2.84 Å", "structure": {"cell_A": [[3.564, 7.128, 0.0], [-7.128, 3.564, 0.0], [0.0, 0.0, 43.2]], "symbols": "O Hf O O Hf O O Hf O O Hf O O Hf O O Hf O O Hf O O Hf O O Hf O O Hf O O Hf O O Hf O O Hf O O Hf O O Hf O O Hf O O Hf O O Hf O O Hf O O Hf O O Hf O O Hf O O Hf O O Hf O O Hf O O Hf O O Hf O O Hf O O Hf O O Hf O O Hf O O Hf O O Hf O O Hf O O Hf O Pt Pt Sc Pt Pt Pt Sc Pt Pt Pt Sc Pt Pt Pt Sc Pt Pt Pt Sc Pt Pt Pt Sc Pt Pt Pt Sc Pt Pt Pt Sc Pt Pt Pt Sc Pt Pt Pt Sc Pt Pt Pt Sc Pt Pt Pt Sc Pt", "substrate_atoms": 105, "positions_from_the_learned_potential_A": [[-1.81, 3.57, 7.07], [-1.8, 5.35, 8.02], [-3.59, 5.36, 8.95], [-1.8, 3.57, 9.68], [-3.59, 3.56, 10.65], [-3.57, 5.35, 11.65], [-1.78, 3.56, 12.25], [-1.78, 5.35, 13.26], [-3.56, 5.35, 14.3], [-1.78, 3.56, 14.8], [-3.56, 3.56, 15.84], [-3.56, 5.35, 16.88], [-1.78, 3.56, 17.38], [-1.78, 5.35, 18.42], [-3.58, 5.4, 19.5], [-1.85, 3.62, 19.94], [-3.62, 3.57, 20.98], [-3.74, 5.42, 22.12], [-1.79, 3.54, 22.47], [-1.76, 5.35, 23.32], [-3.19, 5.06, 24.67], [-1.81, 7.14, 7.07], [-1.8, 8.92, 8.02], [-3.59, 8.92, 8.95], [-1.8, 7.14, 9.68], [-3.59, 7.13, 10.65], [-3.57, 8.91, 11.65], [-1.78, 7.13, 12.25], [-1.78, 8.91, 13.26], [-3.56, 8.91, 14.3], [-1.78, 7.13, 14.8], [-3.56, 7.13, 15.84], [-3.56, 8.91, 16.88], [-1.78, 7.13, 17.38], [-1.78, 8.91, 18.42], [-3.55, 8.88, 19.51], [-1.72, 7.12, 19.95], [-3.49, 7.18, 20.91], [-3.84, 8.82, 22.11], [-1.83, 7.14, 22.48], [-1.79, 8.83, 23.63], [-3.49, 9.3, 24.65], [-5.37, 3.57, 7.07], [-5.37, 5.35, 8.02], [-0.02, 1.79, 8.95], [-5.37, 3.57, 9.68], [3.54, 7.13, 10.65], [-0.0, 1.78, 11.65], [-5.34, 3.56, 12.25], [-5.35, 5.35, 13.26], [0.0, 1.78, 14.3], [-5.35, 3.56, 14.8], [0.0, 0.0, 15.84], [0.0, 1.78, 16.88], [-5.35, 3.56, 17.38], [-5.35, 5.35, 18.42], [-0.02, 1.85, 19.51], [-5.4, 3.6, 20.03], [0.0, 0.03, 21.16], [0.23, 1.93, 22.13], [-5.45, 3.48, 22.69], [-5.2, 5.19, 23.83], [0.0, 1.42, 24.67], [1.76, 3.57, 7.07], [1.76, 5.35, 8.02], [-0.02, 5.36, 8.95], [1.76, 3.57, 9.68], [-0.02, 3.56, 10.65], [-0.0, 5.35, 11.65], [-5.34, 7.13, 12.25], [1.78, 5.35, 13.26], [-0.0, 5.35, 14.3], [1.78, 3.56, 14.8], [0.0, 3.56, 15.84], [-0.0, 5.35, 16.88], [1.78, 3.56, 17.38], [1.78, 5.35, 18.42], [0.01, 5.34, 19.5], [1.78, 3.59, 20.13], [-0.08, 3.55, 20.9], [0.17, 5.29, 22.12], [-5.33, 7.15, 24.18], [1.7, 5.55, 23.82], [-0.33, 5.69, 24.66], [1.76, 7.14, 7.07], [-1.8, 1.79, 8.02], [-0.02, 8.92, 8.95], [1.76, 7.14, 9.68], [-0.02, 7.13, 10.65], [-0.0, 8.91, 11.65], [1.78, 7.13, 12.25], [-1.78, 1.78, 13.26], [-3.56, 1.78, 14.3], [1.78, 7.13, 14.8], [0.0, 7.13, 15.84], [-3.56, 1.78, 16.88], [1.78, 7.13, 17.38], [-1.78, 1.78, 18.42], [-3.56, 1.81, 19.47], [1.83, 7.14, 20.03], [0.06, 7.16, 20.98], [-0.12, 8.92, 21.96], [1.82, 7.29, 22.67], [-1.68, 1.91, 23.68], [-3.53, 1.84, 24.44], [-2.64, 3.6, 36.13], [-1.75, 0.93, 36.13], [-3.53, 1.82, 34.28], [-0.86, 2.71, 34.22], [-2.64, 3.6, 32.26], [-1.75, 0.93, 32.26], [-3.53, 1.82, 30.3], [-0.85, 2.69, 30.3], [-2.6, 3.61, 28.29], [-1.73, 0.9, 28.32], [-3.54, 1.83, 26.46], [-0.95, 2.73, 26.35], [-0.86, 7.17, 36.13], [0.03, 4.49, 36.13], [-1.75, 5.39, 34.28], [0.92, 6.28, 34.22], [-0.86, 7.17, 32.26], [0.03, 4.49, 32.26], [-1.75, 5.38, 30.33], [0.89, 6.28, 30.3], [-0.9, 7.16, 28.29], [0.03, 4.49, 28.31], [-1.75, 5.38, 26.35], [1.02, 6.29, 26.37], [-6.2, 5.39, 36.13], [-5.31, 2.71, 36.13], [-7.09, 3.6, 34.28], [-4.42, 4.49, 34.22], [-6.2, 5.38, 32.26], [-5.31, 2.71, 32.26], [-7.1, 3.6, 30.33], [-4.39, 4.49, 30.3], [-6.21, 5.38, 28.31], [-5.34, 2.74, 28.33], [-7.1, 3.58, 26.24], [-4.52, 4.5, 26.39], [-4.42, 8.95, 36.13], [-3.53, 6.28, 36.13], [-5.31, 7.17, 34.28], [-2.64, 8.06, 34.22], [-4.42, 8.95, 32.26], [-3.53, 6.28, 32.26], [-5.31, 7.16, 30.3], [-2.65, 8.08, 30.3], [-4.42, 8.95, 28.32], [-3.53, 6.29, 28.32], [-5.31, 7.17, 26.43], [-2.55, 8.04, 26.34]], "relaxed_positions_A": [[-1.81, 3.57, 7.07], [-1.8, 5.35, 8.02], [-3.59, 5.36, 8.95], [-1.8, 3.57, 9.68], [-3.59, 3.56, 10.65], [-3.57, 5.35, 11.65], [-1.78, 3.56, 12.25], [-1.78, 5.35, 13.26], [-3.56, 5.35, 14.3], [-1.78, 3.56, 14.8], [-3.56, 3.56, 15.84], [-3.56, 5.35, 16.88], [-1.78, 3.56, 17.38], [-1.78, 5.35, 18.42], [-3.58, 5.39, 19.44], [-1.87, 3.62, 19.93], [-3.66, 3.57, 21.02], [-3.72, 5.42, 22.07], [-1.78, 3.54, 22.45], [-1.77, 5.35, 23.33], [-3.19, 5.04, 24.64], [-1.81, 7.14, 7.07], [-1.8, 8.92, 8.02], [-3.59, 8.92, 8.95], [-1.8, 7.14, 9.68], [-3.59, 7.13, 10.65], [-3.57, 8.91, 11.65], [-1.78, 7.13, 12.25], [-1.78, 8.91, 13.26], [-3.56, 8.91, 14.3], [-1.78, 7.13, 14.8], [-3.56, 7.13, 15.84], [-3.56, 8.91, 16.88], [-1.78, 7.13, 17.38], [-1.78, 8.91, 18.42], [-3.54, 8.8, 19.44], [-1.7, 7.07, 19.94], [-3.47, 7.17, 20.92], [-3.77, 8.82, 22.08], [-1.8, 7.15, 22.46], [-1.83, 8.8, 23.67], [-3.54, 9.3, 24.62], [-5.37, 3.57, 7.07], [-5.37, 5.35, 8.02], [-0.02, 1.79, 8.95], [-5.37, 3.57, 9.68], [3.54, 7.13, 10.65], [-0.0, 1.78, 11.65], [-5.34, 3.56, 12.25], [-5.35, 5.35, 13.26], [0.0, 1.78, 14.3], [-5.35, 3.56, 14.8], [0.0, 0.0, 15.84], [0.0, 1.78, 16.88], [-5.35, 3.56, 17.38], [-5.35, 5.35, 18.42], [-0.02, 1.89, 19.45], [-5.43, 3.57, 20.0], [-0.0, 0.02, 21.23], [0.21, 1.91, 22.08], [-5.4, 3.47, 22.66], [-5.2, 5.18, 23.86], [0.02, 1.37, 24.61], [1.76, 3.57, 7.07], [1.76, 5.35, 8.02], [-0.02, 5.36, 8.95], [1.76, 3.57, 9.68], [-0.02, 3.56, 10.65], [-0.0, 5.35, 11.65], [-5.34, 7.13, 12.25], [1.78, 5.35, 13.26], [0.0, 5.35, 14.3], [1.78, 3.56, 14.8], [0.0, 3.56, 15.84], [0.0, 5.35, 16.88], [1.78, 3.56, 17.38], [1.78, 5.35, 18.42], [0.02, 5.3, 19.44], [1.78, 3.57, 20.12], [-0.09, 3.55, 20.91], [0.16, 5.28, 22.07], [-5.36, 7.15, 24.16], [1.65, 5.56, 23.86], [-0.35, 5.76, 24.63], [1.76, 7.14, 7.07], [-1.8, 1.79, 8.02], [-0.02, 8.92, 8.95], [1.76, 7.14, 9.68], [-0.02, 7.13, 10.65], [-0.0, 8.91, 11.65], [1.78, 7.13, 12.25], [-1.78, 1.78, 13.26], [-3.56, 1.78, 14.3], [1.78, 7.13, 14.8], [0.0, 7.13, 15.84], [-3.56, 1.78, 16.88], [1.78, 7.13, 17.38], [-1.78, 1.78, 18.42], [-3.56, 1.77, 19.42], [1.86, 7.12, 20.0], [0.09, 7.14, 21.02], [-0.04, 8.91, 21.91], [1.83, 7.27, 22.65], [-1.69, 1.92, 23.7], [-3.55, 1.81, 24.4], [-2.66, 3.61, 36.11], [-1.77, 0.94, 36.11], [-3.55, 1.83, 34.26], [-0.88, 2.72, 34.2], [-2.66, 3.61, 32.24], [-1.77, 0.94, 32.24], [-3.56, 1.83, 30.29], [-0.87, 2.7, 30.28], [-2.64, 3.61, 28.28], [-1.76, 0.92, 28.32], [-3.56, 1.83, 26.42], [-0.98, 2.74, 26.3], [-0.88, 7.18, 36.11], [0.01, 4.5, 36.11], [-1.77, 5.4, 34.26], [0.9, 6.29, 34.2], [-0.88, 7.18, 32.24], [0.01, 4.5, 32.24], [-1.77, 5.4, 30.3], [0.86, 6.29, 30.28], [-0.91, 7.17, 28.27], [0.01, 4.5, 28.3], [-1.77, 5.39, 26.34], [0.99, 6.27, 26.37], [-6.23, 5.4, 36.11], [-5.34, 2.72, 36.11], [-7.12, 3.61, 34.26], [-4.45, 4.5, 34.2], [-6.23, 5.39, 32.24], [-5.34, 2.72, 32.24], [-7.12, 3.61, 30.3], [-4.41, 4.5, 30.27], [-6.24, 5.39, 28.28], [-5.36, 2.74, 28.33], [-7.12, 3.59, 26.22], [-4.53, 4.51, 26.38], [-4.45, 8.96, 36.11], [-3.55, 6.29, 36.11], [-5.34, 7.18, 34.26], [-2.66, 8.07, 34.2], [-4.45, 8.96, 32.24], [-3.55, 6.28, 32.24], [-5.34, 7.18, 30.29], [-2.68, 8.09, 30.28], [-4.44, 8.96, 28.29], [-3.56, 6.29, 28.29], [-5.34, 7.17, 26.42], [-2.57, 8.05, 26.3]], "largest_force_eV_per_A": 0.077}, "notes_on_the_results": {"warnings": ["The joined cell has rearranged, moving an atom of O in HfO₂ by 1.6 Å, and another search could end elsewhere.", "The crystals have begun to react or mix, and the values include that. These atoms have lost at least half of their shortest bonds to their own crystal, and are bonded to the other: 1 O of HfO₂ (from Hf to Sc)."]}, "run_times": ["structure search with the learned potential PET-MAD and D3 (153 atoms): 332 s on 16 vCPUs (AMD EPYC).", "r²SCAN+rVV10 potentials and edges of a bulk crystal in our DFT code (6 atoms): 4 s on 16 vCPUs (AMD EPYC).", "HSE06 band edges of a bulk crystal in our DFT code (6 atoms): 7 s on 16 vCPUs (AMD EPYC).", "r²SCAN+rVV10 relaxation of a slab in our DFT code, 5 runs (48 to 153 atoms): 48 to 741 s each on 16 vCPUs (AMD EPYC, Intel Xeon).", "r²SCAN+rVV10 single point of a slab in our DFT code, 5 runs (48 to 153 atoms): 30 to 426 s each on 16 vCPUs (AMD EPYC, Intel Xeon)."]}